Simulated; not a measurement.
{"reaction": "Rh(CH2CHCH2)(CO)2 + CH3OH → Rh(CH3O)(CO)2 + CH3CHCH2", "what": "Protolysis in the gas: the CH3O of CH3OH takes the place of CH2CHCH2 on Rh, and that leaves with its H.", "abbreviations": {"CH2CHCH2": "allyl"}, "about": "One reaction of two uncharged molecules in the gas. The first is a precursor for atomic layer or chemical vapour deposition, a fragment of one or the product of its earlier exchanges, and the other a co-reactant, etchant, by-product or radical that it may meet. Such reactions run where doses overlap, and are only analogues of those on a surface. The reaction was listed by rule, so the same pair may react faster in another way, and its molecules may never have been made. Each is taken as a monomer, though some, such as BH3 and many of Al's, dimerise. Formulas show which atoms are joined, and no multiple bonds.", "method": {"program": "PySCF 2.15.1, in Gaussian basis sets with density fitting. Elements beyond Kr have scalar-relativistic core potentials, and lighter ones no relativity.", "search": "The learned potential OrbMol-v2 searched each molecule's shapes, conformers and spins. It sought the path from random guesses with the bonds half made, and by drawing the free molecules together, and followed each saddle down on both sides. Isomers of one complex are taken to interconvert freely.", "structures": "The lowest few forms of each molecule and the lowest path's saddles were relaxed in ωB97X-D3(BJ), in def2-TZVP with def2-SVP on C and H. So were that path's intermediates, and the reactants' complex and the deepest one where the potential binds them by over 34 kJ/mol, in one whole spin. That functional also gave the harmonic vibrations (by finite differences), the dipoles, the Mayer bond orders and the Hirshfeld charges, whose free atoms are spherical, spin-restricted Hartree–Fock ones.", "energies": "Single points on those structures in def2-TZVPD, with no counterpoise correction. ωB97M-V is the main method, and each molecule has the spin that is lowest in it. Open shells are unrestricted, and so is a singlet saddle, pair's complex or molecule with a partly filled d shell, where ωB97X-D3(BJ) finds that lower. Those states were tested for stability only in that functional, from which the others start. The d⁰ molecules of Cr, Ru and Os were tested too, unless a doubt says otherwise, but are taken as open shells only where all four functionals prefer that by 8 kJ/mol or more, since exact exchange favours it. Other singlet molecules are restricted and untested. r²SCAN has no exact exchange, and usually puts barriers too low. Spin–orbit coupling is left out, but for the levels of free O, OH and halogen atoms, which are from separate first-order PBE0 runs in our DFT code.", "CCSD(T)": "On restricted Hartree–Fock orbitals with a frozen core, in def2-TZVPP, plus MP2's change on going to def2-QZVPP. It isn't extrapolated to a complete basis. Transition metals' outer s and p shells, and the d shells of Ga to Br and In to I, are correlated in these valence bases with no counterpoise correction, which overbinds their saddles and complexes (by up to 26 kJ/mol, or 39%, in a few tests in MP2).", "thermal_terms": "Ideal gases at 1 bar, of rigid rotors with unscaled harmonic vibrations, each in one conformer. The entropy of modes under about 100 cm⁻¹ is damped by Grimme's formula. All the methods share these terms.", "rates": "Transition-state theory from the free reactants over each saddle, with Eckart's tunnelling. That is in series with their meeting, as hard spheres 5 Å across, and with the products' parting, by detailed balance with such a meeting (or for a single product, with its falling apart at kT/h). They're forward rates, in the limit of high pressure, with any complex in a steady state. An error of 10 kJ/mol changes one eightfold at 300 °C. The shared entropies' error can be tenfold too, and isn't in the spread."}, "known_errors": ["Against measurements on small molecules, ωB97M-V missed three of our five marks. Its reaction enthalpies are off by 7 kJ/mol on average (8%) in 27 cases with no transition metal, which passed, and by 20 (24%) in 14 with one, which missed. Its 16 rates of abstraction are off threefold on average, which passed. Its 12 other rates are off twentyfold, and their changes between like cases by 106%, which missed. The worst are its only two of transition metals: Ti(NMe2)4 with NH3 is ten million times too slow, for no known reason, and Fe(CO)4 with H2, which changes spin, 20,000 times too fast. Its 20 activation energies are off by 7 kJ/mol (42%), which missed. In that order CCSD(T), which lacks that Ti case, is off by 6%, 16%, elevenfold, eightfold and 21%. Four more cases have no calculated rate. Nearly all the rates are of silanes and germanes, and none is of Mo, W, Ru, Rh or Ir, nor of an exchange between centres, a silylation, an addition to an oxo or a transfer of O.", "In 47 random cases with a rate, most of them small, a separate search from other random starts gave one over ten times higher in 1 (2%), by 300,000 times, and over ten times lower in 2.", "DFT refines only the potential's lowest saddle for a stage, unless that fails. "], "molecules": {"Rh(CH2CHCH2)(CO)2": {"spin": "singlet", "reacting_bonds": ["Rh–C 2.17 Å, order 0.55; summed over that group's 3 donor atoms, 1.51"], "charges_e": ["Rh +0.16"], "dipole_D": 2.03, "symmetry_number": 1}, "CH3OH": {"spin": "singlet", "reacting_bonds": ["H–O 0.96 Å, order 0.98"], "dipole_D": 1.78, "symmetry_number": 1}, "Rh(CH3O)(CO)2": {"search": "This form is from a further search, which started from a like molecule's form. It's 20 kJ/mol under the first search's in ωB97M-V, from which the path was sought.", "spin": "singlet", "reacting_bonds": ["Rh–O 1.98 Å, order 0.59"], "charges_e": ["Rh +0.22"], "dipole_D": 2.17, "symmetry_number": 1}, "CH3CHCH2": {"spin": "singlet", "reacting_bonds": ["H–C 1.10 Å, order 0.96"], "dipole_D": 0.39, "symmetry_number": 1}}, "reaction_enthalpy_at_298_K_kJ_mol": {"ωB97M-V": 86.0, "PW6B95-D3(BJ)": 83.6, "PBE0-D3(BJ)": 87.6, "r²SCAN-D4": 76.6, "CCSD(T)": 88.8, "range": "12.2 kJ/mol, 14% of their mean size", "signs": "agree"}, "of_which_zero_point_kJ_mol": -4.5, "reaction_entropy_at_298_K_J_mol_K": 11.0, "ωB97M-V_reaction_free_energy_at_1_bar_kJ_mol": {"100 °C": 81.7, "200 °C": 80.4, "300 °C": 79.1, "400 °C": 77.8}, "paths": [{"whole_spin": "singlet", "tries": 240, "path": "The lowest found. A lower one may exist.", "stages": [{"saddle_between": "the reactants' complex and the products' complex, by descents on the potential, whose saddle is like this one", "imaginary_mode_cm-1": "1192i", "enthalpy_over_the_free_reactants_at_298_K_kJ_mol": {"ωB97M-V": 61.3, "PW6B95-D3(BJ)": 61.7, "PBE0-D3(BJ)": 46.5, "r²SCAN-D4": 27.6, "CCSD(T)": 63.5, "range": "35.9 kJ/mol, 69% of their mean size", "signs": "agree"}, "of_which_zero_point_kJ_mol": -7.2, "entropy_at_298_K_J_mol_K": -163.1, "parting": ["Rh–C 2.26 Å, order 0.47; summed over that group's 3 donor atoms, 0.65", "H–O 1.26 Å, order 0.36"], "forming": ["Rh–O 2.03 Å, order 0.37", "H–C 1.33 Å, order 0.58"], "charge_on_the_first_reactants_atoms_e": 0.07, "structure_Å": "Rh 0.00 0.00 0.00; C 2.21 0.35 -0.31; H 2.22 0.68 -1.36; H 2.51 1.11 0.41; C 2.63 -0.97 -0.05; H 2.83 -1.21 1.01; C 2.67 -2.04 -0.97; H 3.15 -2.96 -0.64; H 2.81 -1.78 -2.03; C -1.86 -0.13 0.20; O -2.99 -0.20 0.31; C 0.04 1.69 0.74; O 0.08 2.74 1.19; C -0.88 -2.67 -1.34; H -1.45 -2.16 -2.14; H -0.43 -3.58 -1.78; H -1.59 -3.00 -0.56; O 0.13 -1.86 -0.81; H 1.34 -2.18 -0.94"}], "lowest_complexes_found": [{"what": "the products' complex", "enthalpy_over_the_free_reactants_at_298_K_kJ_mol": {"ωB97M-V": 5.9, "PW6B95-D3(BJ)": 8.9, "PBE0-D3(BJ)": 6.9, "r²SCAN-D4": -12.6, "range": "21.5 kJ/mol, 251% of their mean size", "signs": "differ"}, "entropy_at_298_K_J_mol_K": -150.3, "parting": ["Rh–C 2.29 Å, order 0.40; summed over that group's 3 donor atoms, 0.81", "H–O 4.27 Å, order 0.00"], "forming": ["Rh–O 1.96 Å, order 0.61", "H–C 1.10 Å, order 0.96"], "charge_on_the_first_reactants_atoms_e": 0.28}]}], "rates": {"°C": [100, 200, 300, 400], "log10_rate_constant_cm3_per_molecule_and_s": {"ωB97M-V": [-23.6, -21.6, -20.3, -19.4], "PW6B95-D3(BJ)": [-23.6, -21.7, -20.4, -19.4], "PBE0-D3(BJ)": [-21.6, -20.0, -19.0, -18.3], "r²SCAN-D4": [-19.6, -18.0, -17.3, -16.8], "CCSD(T)": [-23.9, -21.9, -20.5, -19.6], "range": [4.3, 3.9, 3.2, 2.8]}, "ωB97M-V_log10_chance_per_collision": [-14.2, -12.3, -11.1, -10.2], "ωB97M-V_limited_at_300_°C_by": "a saddle", "ωB97M-V_tunnelling_factor_at_the_highest_saddle": [1.0, 1.0, 1.0, 1.0]}, "run_times": ["search over shapes, conformers and spins, with the learned potential OrbMol-v2, 4 runs (6 to 13 atoms): 12 to 55 s each on 4 vCPUs (AMD EPYC, Intel Xeon).", "ωB97X-D3(BJ) relaxations and vibrations, and single points in four functionals, in PySCF, 2 runs (10 to 13 atoms): 391 to 844 s each on 8 vCPUs (AMD EPYC, Intel Xeon).", "ωB97X-D3(BJ) relaxations and vibrations, and single points in four functionals, in PySCF, 2 runs (6 to 9 atoms): 31 to 117 s each on 4 vCPUs (AMD EPYC).", "search for a reaction's path, with the learned potential OrbMol-v2, 3 runs (19 atoms): 752 to 1,006 s each on 16 vCPUs (AMD EPYC).", "ωB97X-D3(BJ) saddle search and vibrations, and single points in four functionals, in PySCF (19 atoms): 1,970 s on 8 vCPUs (Intel Xeon).", "ωB97X-D3(BJ) relaxation of a complex, its vibrations, and single points in four functionals, in PySCF (19 atoms): 1,434 s on 8 vCPUs (AMD EPYC).", "CCSD(T) in a triple-zeta basis, and MP2 in that and a quadruple-zeta one, in PySCF (19 atoms): 6,793 s on 32 vCPUs (Intel Xeon).", "CCSD(T) in a triple-zeta basis, and MP2 in that and a quadruple-zeta one, in PySCF, 2 runs (10 to 13 atoms): 1,536 to 2,794 s each on 16 vCPUs (AMD EPYC).", "CCSD(T) in a triple-zeta basis, and MP2 in that and a quadruple-zeta one, in PySCF, 2 runs (6 to 9 atoms): 21 to 78 s each on 4 vCPUs (AMD EPYC, Intel Xeon).", "ωB97X-D3(BJ) relaxations and vibrations, and single points in four functionals, in PySCF (10 atoms): 296 s on 16 vCPUs (AMD EPYC)."]}